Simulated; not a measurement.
{"material": "I-42d AgAlSe₂(101) on P6₃/mmc InGaO₃(11-20)", "family": "junctions of semiconductors and insulators", "design": {"substrate": "InGaO3", "film": "AgAlSe2", "fit": 1}, "method": "One abrupt interface between two stoichiometric slabs in vacuum, at 0 K, with the film strained to the substrate. Indices are on the axes of each space group's standard setting. Each crystal was relaxed beforehand in r²SCAN+rVV10 in VASP. The learned potential PET-MAD ranked its faces and endings, and with D3 chose the arrangement, and but for magnetic metals and some other magnets set the film's thinning and inner displacements and each slab's far face, which DFT holds as they are. r²SCAN+rVV10 in our DFT code (PAW, 480 eV, dipole correction) relaxed up to 6 Å on each side of the interface, and the same atoms of each slab alone, for up to three pairs of endings. The values are those of the pair with the highest work of separation less the cost of its two cuts, which is the potential's less what the bare slabs gain in DFT. Band edges are those of the unstrained bulk crystals in HSE06, plus any spin–orbit shift from r²SCAN in VASP, lined up by the atoms' potentials in each slab's middle, and followed to the interface along any field there.", "check_against_measurements": {"summary": "The valence offsets were compared with published measurements on 103 pairs, whatever face was measured, and the conduction offsets on 40, many of them derived from measured gaps. They were 0.91 and 0.93 eV off (root mean square). Half of the valence offsets were within 0.38 eV, but 19 missed by over 1 eV, and the worst by 3.9 eV. Sorted afterwards, those with a face that is said to be made neutral by a partly filled plane, or with a warning of a field, did no better than predicting no change, and those with a gap of over 6 eV were about 1.2 eV off. The work and the dipole are unchecked. About a fifth of the library was added after this comparison: most of its magnets, ordered alloys and semimetals, every crystal of over 24 atoms, and those with Pr, Nd or a noble gas.", "properties": {"valence offset": {"bar": "missed, with a mean error in a change of 0.92 eV, against a bar of 0.35 and 1.76 for predicting no change", "least_change_taken_as_resolved": "0.95 eV"}, "conduction offset": {"bar": "missed, with a mean error in a change of 0.70 eV, against a bar of 0.35 and 1.42 for predicting no change", "least_change_taken_as_resolved": "0.95 eV"}}}, "known_limit": "Our DFT code often warns that a k-mesh, which is shifted off Γ, lacks the crystal's symmetry. For 107 bulk crystals with that warning, the HSE06 gaps were within 0.1 eV of VASP's. Its effect on the slabs is untested.", "warnings": ["Nothing tests how far the two crystals would react in time, or whether this interface could be grown. Other faces, endings or oxygen contents can give very different values."], "caution": "Some of these results are doubtful; see the notes after them.", "substrate": {"formula": "InGaO3", "space_group": "P6_3/mmc", "lattice_lengths_A": [3.322, 3.322, 12.027], "face": "(11-20)", "cells_in_the_ending": 1, "outer_planes_before_relaxing": "In₂Ga₂O₆, In₂Ga₂O₆ at 1.7 Å", "on_the_relaxed_bare_face": "each element's outermost atom lies at a depth of 0.0 Å for O, 0.2 Å for In and 0.3 Å for Ga", "hse06_gap_eV": 3.3, "r2scan_rvv10_gap_without_spin_orbit_coupling_eV": 2.19, "spin_orbit_coupling_included": true, "bare_ionisation_energy_eV": 7.21, "bare_electron_affinity_eV": 3.91}, "film": {"formula": "AgAlSe2", "space_group": "I-42d", "lattice_lengths_A": [5.976, 5.976, 10.875], "face": "(101)", "cells_in_the_ending": 1, "outer_planes_before_relaxing": "Se, Al at 0.5 Å, Se at 1.1 Å, Al at 1.8 Å", "on_the_relaxed_bare_face": "each element's outermost atom lies at a depth of 0.0 Å for Se, 1.1 Å for Al and 3.1 Å for Ag", "note": "The lattice lengths are the unstrained crystal's, and the bare levels the strained film's.", "hse06_gap_eV": 2.31, "r2scan_rvv10_gap_without_spin_orbit_coupling_eV": 1.78, "spin_orbit_coupling_included": true, "bare_ionisation_energy_eV": 6.32, "bare_electron_affinity_eV": 4.0}, "fit": "2 cells of AgAlSe₂(101) on 1 of InGaO₃(11-20), with [010] along [1-100], in 69.2 Å² and 174 atoms; the film is strained by −3.1% and −3.7% in the plane and +3.7% along its normal", "values": {"valence_offset_eV": 2.19, "conduction_offset_eV": 1.2, "work_of_separation_J_per_m2": 1.38, "shortest_distance_across_A": 1.69, "interface_dipole_eV": 1.29, "alignment": "staggered (type II), with the lower conduction edge in InGaO₃ and the higher valence edge in AgAlSe₂"}, "standard_errors": {}, "definitions": {"valence_offset_eV": "The film's valence edge less the substrate's.", "conduction_offset_eV": "The film's conduction edge less the substrate's.", "work_of_separation_J_per_m2": "The energy to part the interface into two relaxed slabs, with the film still strained.", "shortest_distance_across_A": "The shortest distance between an atom of the substrate and one of the film.", "interface_dipole_eV": "How far joining raises the film's levels against the substrate's, from where a common vacuum level puts them."}, "search": ["the learned potential PET-MAD, with D3's dispersion, relaxed 32 placings of 2 pairs of endings, and has a work of separation of 1.39 J/m² for this one", "InGaO₃ ends, before relaxing and in one cell of its face, in In₂Ga₂O₆, In₂Ga₂O₆ at 1.7 Å", "AgAlSe₂ ends, before relaxing and in one cell of its face, in Se, Al at 0.5 Å, Se at 1.1 Å, Al at 1.8 Å"], "other_endings": ["in the same DFT with AgAlSe₂ ending in Ag, Se at 0.7 Å, Ag at 1.3 Å, Se at 2.2 Å, which ranks 0.72 J/m² behind: valence offset +1.51 eV, conduction offset +0.53 eV, dipole +0.40 eV and work of separation 0.65 J/m², with a bare ionisation energy of 6.10 eV for AgAlSe₂ and Ag–O nearest across (its joined cell's furthest atom, of Ag, moved 1.24 Å; less sure, for a rearranged joined cell)"], "bonding": "shortest distance across 1.69 Å (Al–O, the film's atom first); contacts within 1.17 times their covalent radii and 0.7 Å of both atoms' shortest: Al–O 2.9 per nm² at 1.69–1.78 Å, Se–In 4.3 per nm² at 2.62–2.88 Å", "structure": {"cell_A": [[5.753, 0.0, 0.0], [0.0, 12.027, 0.0], [0.0, 0.0, 51.84]], "symbols": "In In Ga Ga O O O O O O In In Ga Ga O O O O O O In In Ga Ga O O O O O O In In Ga Ga O O O O O O In In Ga Ga O O O O O O In In Ga Ga O O O O O O In In Ga Ga O O O O O O In In Ga Ga O O O O O O In In Ga Ga O O O O O O In In Ga Ga O O O O O O In In Ga Ga O O O O O O Ag Se Ag Se Al Se Al Se Ag Se Ag Se Al Se Al Se Ag Se Ag Se Al Se Al Se Ag Se Ag Se Al Se Al Se Ag Se Ag Se Al Se Al Se Ag Se Ag Se Al Se Al Se Ag Se Ag Se Al Se Al Se Ag Se Ag Se Al Se Al Se", "substrate_atoms": 110, "positions_from_the_learned_potential_A": [[5.73, 11.67, 6.73], [0.03, 5.65, 6.73], [4.19, 2.96, 6.81], [1.57, 8.97, 6.81], [0.24, 3.33, 6.63], [5.51, 9.35, 6.63], [4.14, 1.07, 6.57], [1.91, 10.85, 6.53], [1.61, 7.08, 6.57], [3.85, 4.84, 6.52], [2.87, 0.06, 8.15], [2.88, 6.08, 8.15], [1.09, 2.98, 8.26], [4.67, 9.0, 8.26], [2.98, 2.9, 8.27], [2.77, 8.91, 8.27], [0.97, 1.01, 8.17], [4.65, 10.97, 8.43], [4.79, 7.02, 8.17], [1.11, 4.96, 8.43], [5.74, 0.05, 9.94], [0.01, 6.07, 9.94], [3.88, 3.02, 9.96], [1.87, 9.03, 9.96], [0.05, 2.94, 9.89], [5.7, 8.95, 9.89], [3.82, 1.06, 9.94], [1.88, 10.99, 9.89], [1.93, 7.07, 9.94], [3.88, 4.97, 9.89], [2.88, 0.0, 11.58], [2.88, 6.01, 11.58], [0.96, 3.01, 11.58], [4.79, 9.02, 11.58], [2.88, 3.01, 11.58], [2.88, 9.02, 11.58], [0.96, 1.05, 11.58], [4.79, 10.98, 11.58], [4.79, 7.07, 11.58], [0.96, 4.96, 11.58], [5.75, 0.0, 13.24], [5.75, 6.01, 13.24], [3.84, 3.01, 13.24], [1.92, 9.02, 13.24], [5.75, 3.01, 13.24], [5.75, 9.02, 13.24], [3.84, 1.05, 13.24], [1.92, 10.98, 13.24], [1.92, 7.07, 13.24], [3.84, 4.96, 13.24], [2.88, 0.0, 14.9], [2.88, 6.01, 14.9], [0.96, 3.01, 14.9], [4.79, 9.02, 14.9], [2.88, 3.01, 14.9], [2.88, 9.02, 14.9], [0.96, 1.05, 14.9], [4.79, 10.98, 14.9], [4.79, 7.07, 14.9], [0.96, 4.96, 14.9], [5.75, 0.0, 16.56], [5.75, 6.01, 16.56], [3.84, 3.01, 16.56], [1.92, 9.02, 16.56], [5.75, 3.01, 16.56], [5.75, 9.02, 16.56], [3.84, 1.05, 16.56], [1.92, 10.98, 16.56], [1.92, 7.07, 16.56], [3.84, 4.96, 16.56], [2.88, 0.0, 18.22], [2.88, 6.01, 18.22], [0.96, 3.01, 18.22], [4.79, 9.02, 18.22], [2.88, 3.01, 18.22], [2.88, 9.02, 18.22], [0.96, 1.05, 18.22], [4.79, 10.98, 18.22], [4.79, 7.07, 18.22], [0.96, 4.96, 18.22], [5.74, 0.03, 19.89], [5.73, 6.0, 19.87], [3.83, 3.03, 19.84], [1.86, 9.05, 19.81], [5.74, 3.02, 19.87], [5.7, 8.95, 19.96], [3.83, 1.03, 19.9], [1.88, 10.98, 19.91], [1.84, 7.11, 19.76], [3.82, 5.03, 19.93], [2.86, 12.01, 21.59], [2.81, 6.31, 21.48], [0.97, 3.08, 21.51], [4.73, 8.98, 21.6], [2.87, 2.99, 21.44], [2.86, 8.82, 21.45], [0.94, 1.09, 21.62], [4.77, 10.91, 21.54], [4.79, 6.94, 21.75], [1.13, 5.04, 21.45], [0.0, 11.93, 23.17], [0.09, 5.67, 23.27], [3.87, 2.76, 23.01], [1.67, 8.97, 22.97], [5.52, 3.55, 22.92], [5.53, 9.16, 23.41], [3.93, 0.96, 23.16], [1.82, 10.78, 23.04], [1.61, 7.15, 23.09], [2.92, 3.74, 24.16], [4.75, 4.14, 44.68], [2.93, 2.63, 45.32], [4.77, 1.37, 44.04], [0.86, 5.05, 43.33], [2.26, 3.09, 43.1], [0.91, 1.29, 42.28], [2.18, 11.43, 41.57], [3.6, 3.61, 41.17], [5.14, 1.7, 40.18], [3.4, 11.87, 39.57], [2.27, 4.0, 38.95], [0.74, 2.09, 37.98], [2.2, 0.29, 37.55], [3.77, 4.46, 36.85], [5.08, 2.62, 36.15], [3.61, 0.82, 35.72], [2.27, 4.93, 34.75], [0.52, 3.06, 34.13], [2.27, 1.21, 33.51], [3.62, 5.32, 32.55], [5.07, 3.51, 32.12], [3.77, 1.67, 31.41], [5.08, 11.86, 30.71], [0.74, 4.04, 30.29], [2.13, 2.03, 29.36], [0.56, 0.06, 28.74], [5.06, 4.48, 28.16], [3.65, 2.45, 27.32], [5.04, 0.6, 26.78], [0.75, 4.93, 26.03], [2.18, 3.1, 25.54], [1.05, 1.02, 25.31], [1.87, 10.16, 44.68], [0.05, 8.64, 45.32], [1.9, 7.39, 44.04], [3.74, 11.06, 43.33], [5.14, 9.1, 43.1], [3.78, 7.3, 42.28], [5.06, 5.42, 41.57], [0.73, 9.62, 41.17], [2.27, 7.72, 40.18], [0.52, 5.85, 39.57], [5.15, 10.01, 38.95], [3.62, 8.11, 37.98], [5.07, 6.3, 37.55], [0.89, 10.47, 36.85], [2.2, 8.63, 36.15], [0.74, 6.83, 35.72], [5.14, 10.94, 34.75], [3.4, 9.08, 34.13], [5.15, 7.22, 33.51], [0.74, 11.33, 32.55], [2.2, 9.52, 32.12], [0.89, 7.68, 31.41], [2.2, 5.84, 30.71], [3.61, 10.05, 30.29], [5.32, 8.28, 29.1], [3.41, 6.41, 28.74], [2.54, 10.42, 27.94], [0.94, 8.61, 26.86], [2.26, 6.64, 26.64], [3.83, 10.88, 25.72], [5.06, 8.95, 25.11], [3.89, 6.94, 24.94]], "relaxed_positions_A": [[5.73, 11.67, 6.73], [0.03, 5.65, 6.73], [4.19, 2.96, 6.81], [1.57, 8.97, 6.81], [0.24, 3.33, 6.63], [5.51, 9.35, 6.63], [4.14, 1.07, 6.57], [1.91, 10.85, 6.53], [1.61, 7.08, 6.57], [3.85, 4.84, 6.52], [2.87, 0.06, 8.15], [2.88, 6.08, 8.15], [1.09, 2.98, 8.26], [4.67, 9.0, 8.26], [2.98, 2.9, 8.27], [2.77, 8.91, 8.27], [0.97, 1.01, 8.17], [4.65, 10.97, 8.43], [4.79, 7.02, 8.17], [1.11, 4.96, 8.43], [5.74, 0.05, 9.94], [0.01, 6.07, 9.94], [3.88, 3.02, 9.96], [1.87, 9.03, 9.96], [0.05, 2.94, 9.89], [5.7, 8.95, 9.89], [3.82, 1.06, 9.94], [1.88, 10.99, 9.89], [1.93, 7.07, 9.94], [3.88, 4.97, 9.89], [2.88, 0.0, 11.58], [2.88, 6.01, 11.58], [0.96, 3.01, 11.58], [4.79, 9.02, 11.58], [2.88, 3.01, 11.58], [2.88, 9.02, 11.58], [0.96, 1.05, 11.58], [4.79, 10.98, 11.58], [4.79, 7.07, 11.58], [0.96, 4.96, 11.58], [5.75, 0.0, 13.24], [5.75, 6.01, 13.24], [3.84, 3.01, 13.24], [1.92, 9.02, 13.24], [5.75, 3.01, 13.24], [5.75, 9.02, 13.24], [3.84, 1.05, 13.24], [1.92, 10.98, 13.24], [1.92, 7.07, 13.24], [3.84, 4.96, 13.24], [2.88, 0.0, 14.9], [2.88, 6.01, 14.9], [0.96, 3.01, 14.9], [4.79, 9.02, 14.9], [2.88, 3.01, 14.9], [2.88, 9.02, 14.9], [0.96, 1.05, 14.9], [4.79, 10.98, 14.9], [4.79, 7.07, 14.9], [0.96, 4.96, 14.9], [5.75, 0.0, 16.56], [5.75, 6.01, 16.56], [3.84, 3.01, 16.56], [1.92, 9.02, 16.56], [5.75, 3.01, 16.56], [5.75, 9.02, 16.56], [3.84, 1.05, 16.56], [1.92, 10.98, 16.56], [1.92, 7.07, 16.56], [3.84, 4.96, 16.56], [2.88, 0.0, 18.22], [2.88, 6.01, 18.22], [0.96, 3.01, 18.22], [4.79, 9.02, 18.22], [2.88, 3.01, 18.22], [2.88, 9.02, 18.22], [0.96, 1.05, 18.22], [4.79, 10.98, 18.22], [4.79, 7.07, 18.22], [0.96, 4.96, 18.22], [5.73, 0.03, 19.9], [5.74, 6.01, 19.89], [3.84, 3.03, 19.85], [1.86, 9.04, 19.82], [5.74, 3.02, 19.86], [5.69, 8.95, 19.95], [3.83, 1.03, 19.88], [1.88, 10.97, 19.89], [1.85, 7.11, 19.76], [3.83, 5.02, 19.91], [2.85, 12.02, 21.59], [2.81, 6.29, 21.48], [0.96, 3.07, 21.52], [4.73, 8.98, 21.61], [2.86, 2.98, 21.43], [2.87, 8.83, 21.44], [0.92, 1.09, 21.61], [4.76, 10.91, 21.54], [4.8, 6.94, 21.73], [1.13, 5.03, 21.45], [-0.01, 11.93, 23.2], [0.1, 5.67, 23.29], [3.85, 2.77, 23.01], [1.68, 8.97, 22.98], [5.5, 3.55, 22.9], [5.53, 9.14, 23.39], [3.93, 0.97, 23.13], [1.81, 10.77, 23.02], [1.6, 7.15, 23.06], [2.87, 3.76, 24.11], [4.76, 4.14, 44.68], [2.93, 2.62, 45.31], [4.78, 1.37, 44.04], [0.87, 5.04, 43.33], [2.26, 3.09, 43.1], [0.91, 1.28, 42.27], [2.19, 11.43, 41.56], [3.61, 3.6, 41.16], [5.15, 1.7, 40.18], [3.4, 11.86, 39.56], [2.28, 3.99, 38.94], [0.74, 2.09, 37.98], [2.2, 0.28, 37.55], [3.78, 4.45, 36.84], [5.08, 2.61, 36.14], [3.62, 0.81, 35.72], [2.27, 4.92, 34.75], [0.53, 3.06, 34.13], [2.28, 1.2, 33.51], [3.62, 5.31, 32.55], [5.08, 3.51, 32.12], [3.78, 1.67, 31.41], [5.08, 11.85, 30.71], [0.74, 4.03, 30.29], [2.15, 2.01, 29.36], [0.55, 0.05, 28.72], [5.05, 4.51, 28.19], [3.66, 2.49, 27.29], [5.03, 0.6, 26.78], [0.72, 4.95, 26.01], [2.17, 3.13, 25.52], [1.06, 1.02, 25.31], [1.88, 10.15, 44.68], [0.06, 8.64, 45.31], [1.9, 7.38, 44.04], [3.74, 11.06, 43.33], [5.14, 9.1, 43.1], [3.79, 7.3, 42.27], [5.06, 5.41, 41.56], [0.73, 9.62, 41.16], [2.27, 7.71, 40.18], [0.53, 5.85, 39.56], [5.15, 10.0, 38.94], [3.62, 8.1, 37.98], [5.08, 6.3, 37.55], [0.9, 10.47, 36.84], [2.2, 8.63, 36.14], [0.74, 6.82, 35.72], [5.15, 10.94, 34.75], [3.4, 9.07, 34.13], [5.15, 7.21, 33.51], [0.74, 11.33, 32.55], [2.2, 9.52, 32.12], [0.9, 7.68, 31.41], [2.2, 5.84, 30.71], [3.62, 10.05, 30.29], [5.37, 8.28, 29.12], [3.39, 6.44, 28.72], [2.58, 10.44, 27.94], [0.94, 8.64, 26.84], [2.24, 6.66, 26.65], [3.83, 10.9, 25.67], [5.06, 8.96, 25.1], [3.85, 6.96, 24.9]], "largest_force_eV_per_A": 0.051}, "notes_on_the_results": {"warnings": ["The joined cell has rearranged, moving an atom of O in InGaO₃ by 1.8 Å, and another search could end elsewhere.", "The crystals have begun to react or mix, and the values include that. These atoms have lost at least half of their shortest bonds to their own crystal, and are bonded to the other: 1 O of InGaO₃ (from In to Al)."]}, "run_times": ["structure search with the learned potential PET-MAD and D3 (174 atoms): 858 s on 16 vCPUs (AMD EPYC).", "r²SCAN+rVV10 potentials and edges of a bulk crystal in our DFT code, 2 runs (8 to 10 atoms): 6 s each on 16 vCPUs (AMD EPYC).", "HSE06 band edges of a bulk crystal in our DFT code, 2 runs (8 to 10 atoms): 8 to 9 s each on 16 vCPUs (AMD EPYC).", "r²SCAN+rVV10 relaxation of a slab in our DFT code, 5 runs (64 to 174 atoms): 99 to 970 s each on 16 vCPUs (AMD EPYC).", "r²SCAN+rVV10 single point of a slab in our DFT code, 5 runs (64 to 174 atoms): 34 to 298 s each on 16 vCPUs (AMD EPYC, Intel Xeon)."]}